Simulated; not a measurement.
{"formula": "BaMgB2O5", "space_group": "P2_1/c", "property": "Bader charges", "method": {"name": "r²SCAN, with Bader's analysis of the density", "program": "our DFT code", "known_error": "In our tests on over 100 crystals, our DFT code's and VASP's mean charges of an element differed by 0.01 e in the median, and by about 0.3 e at most, in perchlorates, where our DFT code's match a calculation with all the electrons."}, "notes": ["A Bader charge is not an oxidation state: in a salt it's usually smaller, and in an alloy it also counts how the atoms share the space.", "Our own script averages the atoms' charges, and gives any maximum of the density on a bond between two like atoms of a non-metal or metalloid to those atoms.", "The remaining notes are on the crystal's structure and ground state.", "The gap in r²SCAN is typically 20 to 30% too narrow, by our tests."], "structure": {"cell": {"a": 6.956, "b": 5.404, "c": 12.137, "beta": 103.75}, "sites": [["Ba", "4e", 0.1749, 0.1073, 0.1834], ["Mg", "4e", 0.3535, 0.5916, 0.3963], ["B", "4e", 0.2087, 0.0914, 0.4393], ["B", "4e", 0.369, 0.6386, 0.1202], ["O", "4e", 0.1528, 0.1811, 0.8947], ["O", "4e", 0.1655, 0.6203, 0.8785], ["O", "4e", 0.3192, 0.08, 0.5535], ["O", "4e", 0.3624, 0.6214, 0.2301], ["O", "4e", 0.4146, 0.6513, 0.5697]], "relaxed_in": "r²SCAN", "starting_structure": "a guess, made by putting other elements into another crystal's structure, and relaxing or resizing it with learned potentials"}, "values": {"mean_charges_e": {"Ba": 1.64, "Mg": 1.77, "B": 2.4, "O": -1.64}, "mean_basin_volumes_Å3": {"Ba": 23.6, "Mg": 4.8, "B": 1.6, "O": 15.8}}, "ground_state": {"method": "r²SCAN", "program": "our DFT code", "energy_above_hull_meV_per_atom": 0, "magnetic_order": "none"}, "run_times": {"this_property": ["Our DFT code, r²SCAN single point with Bader charges (36 atoms, 105 k-points): 31 s on 16 vCPUs (AMD EPYC)."]}}